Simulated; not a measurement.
{"formula": "Y4Mg5Sn6", "space_group": "Cmc2_1", "property": "Bader charges", "method": {"name": "r²SCAN, with Bader's analysis of the density", "program": "our DFT code", "known_error": "In our tests on over 100 crystals, our DFT code's and VASP's mean charges of an element differed by 0.01 e in the median, and by about 0.3 e at most, in perchlorates, where our DFT code's match a calculation with all the electrons."}, "notes": ["Sites are numbered by element in the order of the structure's list, and are given only where an element's atoms differ by 0.05 e or more.", "A Bader charge is not an oxidation state: in a salt it's usually smaller, and in an alloy it also counts how the atoms share the space.", "Our own script averages the atoms' charges, and gives any maximum of the density on a bond between two like atoms of a non-metal or metalloid to those atoms.", "Electrons between the atoms, as in an electride, count as an atom's unless the density has a maximum there.", "The values leave out spin–orbit coupling."], "caution": "The crystal's structure or ground state is in some doubt; see the notes after the results.", "structure": {"cell": {"a": 4.636, "b": 20.692, "c": 16.448}, "sites": [["Y", "4a", 0, 0.0107, 0], ["Y", "4a", 0, 0.0321, 0.263], ["Y", "4a", 0, 0.1637, 0.7989], ["Y", "4a", 0, 0.1735, 0.4381], ["Mg", "4a", 0, 0.155, 0.1212], ["Mg", "4a", 0, 0.303, 0.1159], ["Mg", "4a", 0, 0.3408, 0.7665], ["Mg", "4a", 0, 0.3478, 0.4777], ["Mg", "4a", 0, 0.44, 0.1735], ["Sn", "4a", 0, 0.1138, 0.6141], ["Sn", "4a", 0, 0.229, 0.972], ["Sn", "4a", 0, 0.2353, 0.2653], ["Sn", "4a", 0, 0.4306, 0.6242], ["Sn", "4a", 0, 0.4293, 0.9059], ["Sn", "4a", 0, 0.4403, 0.3483]], "relaxed_in": "r²SCAN", "starting_structure": "a guess, made by putting other elements into a known structure and scaling its cell"}, "values": {"mean_charges_e": {"Y": 1.61, "Mg": 1.49, "Sn": -2.31}, "charges_of_unlike_sites_e": {"Y1": 1.63, "Y2": 1.56, "Y3": 1.64, "Y4": 1.62, "Sn1": -2.49, "Sn2": -2.5, "Sn3": -2.51, "Sn4": -2.73, "Sn5": -1.69, "Sn6": -1.95}, "mean_basin_volumes_Å3": {"Y": 18.6, "Mg": 7.6, "Sn": 47.0}}, "ground_state": {"method": "r²SCAN", "program": "our DFT code", "energy_above_hull_meV_per_atom": 14, "magnetic_order": "none"}, "notes_on_the_results": {"notes": ["The remaining notes are on the crystal's structure and ground state.", "The ground state's bands, in r²SCAN, touch or overlap only slightly, and that functional can close a real gap."]}, "run_times": {"this_property": ["Our DFT code, r²SCAN single point with Bader charges (30 atoms, 144 k-points): 89 s on 16 vCPUs (Intel Xeon)."]}}